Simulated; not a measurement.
{"material": "P-42₁c Pd₄S(100) on Pnma Ba₃GeO(010)", "family": "metals on semiconductors and insulators", "design": {"substrate": "Ba3GeO", "film": "Pd4S", "fit": 1}, "method": "One abrupt interface between two stoichiometric slabs in vacuum, at 0 K, with the film strained to the substrate. Indices are on the axes of each space group's standard setting. Each crystal was relaxed beforehand in r²SCAN+rVV10 in VASP. The learned potential PET-MAD ranked its faces and endings, and with D3 chose the arrangement, and but for magnetic metals and some other magnets set the film's thinning and inner displacements and each slab's far face, which DFT holds as they are. r²SCAN+rVV10 in our DFT code (PAW, 480 eV, dipole correction) relaxed up to 6 Å on each side of the interface, and the same atoms of each slab alone, for up to three pairs of endings. The values are those of the pair with the highest work of separation less the cost of its two cuts, which is the potential's less what the bare slabs gain in DFT. Band edges are those of the unstrained bulk crystals in HSE06, plus any spin–orbit shift from r²SCAN in VASP, lined up by the atoms' potentials in each slab's middle, and followed to the interface along any field there.", "check_against_measurements": {"summary": "The barriers were compared with published measurements on 249 pairs, whatever face was measured and with a pair's two barriers related by its measured gap, and were 0.45 eV off for electrons and 0.53 for holes (root mean square), with the largest misses on wide gaps. Their differences between two substrates under one metal beat predicting none, though for electrons only narrowly without the gaps of over 5 eV, but those between two metals on one substrate didn't: they were 0.44 eV off against 0.38, though 70% of those measured at 0.2 eV or more had the right sign. The works were compared with those of 62 pairs, mostly from liquid drops on ceramics or glass and then raised by 28% (the median by which the solid metals' calculated surface energies exceed their liquids' measured surface tensions), and were 0.76 J/m² too high on average, most of all on nitrides, SiC and diamond, and their differences were worse than predicting none (1.04 against 0.54 J/m²). The dipole is unchecked. Where two metals' barriers were calculated to differ by 0.65 eV or more, the measured difference was typically a third of that, so a ranking of metals is the calculation's, and may not hold in real contacts. The 25 electron barriers that were calculated at 0.6 eV or less, with 1.5 eV or more for holes, were 0.5 eV too low on average. About a fifth of the library was added after this comparison: most of its magnets, ordered alloys and semimetals, every crystal of over 24 atoms, and those with Pr, Nd or a noble gas. Eleven electron barriers with those metals, seven of them Cr's, were then 0.77 eV off, or 0.43 without Cr on BN, which was 2.2 eV too low. Three more were stopped unfinished.", "properties": {"electron barrier": {"bar": "missed, with an error in a change of substrate of 0.63 eV, against a bar of 0.40 and 1.31 for predicting no change", "least_change_taken_as_resolved": "0.65 eV"}, "hole barrier": {"bar": "missed, with an error in a change of substrate of 0.80 eV, against a bar of 0.40 and 1.71 for predicting no change", "least_change_taken_as_resolved": "0.8 eV"}}, "failed": {"a barrier's change between two metals on one substrate": "an error of 0.44 eV, against a bar of 0.40 and 0.38 for predicting no change", "work of separation": "an error in a change of 1.04 J/m², against a bar of 0.45 and 0.54 for predicting no change"}}, "known_limit": "Against measurements of liquid metals on crystals with a gap, this method's works of separation did worse than predicting no change. They are those of ideal, clean faces, and can be many times the measured ones, above all on diamond, SiC and nitrides.", "warnings": ["Nothing tests how far the two crystals would react in time, or whether this interface could be grown. Other faces, endings or oxygen contents can give very different values."], "caution": "Some of these results are doubtful; see the notes after them.", "substrate": {"formula": "Ba3GeO", "space_group": "Pnma", "lattice_lengths_A": [7.586, 10.701, 7.507], "face": "(010)", "cells_in_the_ending": 1, "outer_planes_before_relaxing": "O, Ba₂ at 0.4 Å, Ba₂Ge₂ at 2.7 Å (the cut goes through a plane of O₂, and leaves it partly filled, with O)", "on_the_relaxed_bare_face": "each element's outermost atom lies at a depth of 0.0 Å for O, 0.1 Å for Ba and 2.3 Å for Ge", "hse06_gap_eV": 0.58, "r2scan_rvv10_gap_without_spin_orbit_coupling_eV": 0.47, "spin_orbit_coupling_included": true, "bare_ionisation_energy_eV": 1.96, "bare_electron_affinity_eV": 1.38}, "film": {"formula": "Pd4S", "space_group": "P-42_1c", "lattice_lengths_A": [5.136, 5.136, 5.599], "face": "(100)", "cells_in_the_ending": 1, "outer_planes_before_relaxing": "S, Pd at 0.8 Å, Pd₂ at 1.3 Å, Pd at 1.8 Å", "on_the_relaxed_bare_face": "each element's outermost atom lies at a depth of 0.0 Å for S and 0.7 Å for Pd", "note": "The lattice lengths are the unstrained crystal's, and the bare levels the strained film's.", "bare_work_function_eV": 5.38}, "fit": "2 cells of Pd₄S(100) on 1 of Ba₃GeO(010), with [01-1] along [001], in 57.0 Å² and 100 atoms; the film is strained by +3.9% and −4.7% in the plane and +0.9% along its normal", "values": {"electron_barrier_eV": 0.68, "hole_barrier_eV": -0.1, "work_of_separation_J_per_m2": 1.95, "shortest_distance_across_A": 3.02, "interface_dipole_eV": 3.33}, "standard_errors": {"electron_barrier_eV": 0.2, "hole_barrier_eV": 0.2, "interface_dipole_eV": 0.2}, "definitions": {"electron_barrier_eV": "The substrate's conduction edge less the Fermi level.", "hole_barrier_eV": "The Fermi level less the substrate's valence edge.", "work_of_separation_J_per_m2": "The energy to part the interface into two relaxed slabs, with the film still strained.", "shortest_distance_across_A": "The shortest distance between an atom of the substrate and one of the film.", "interface_dipole_eV": "How far joining raises the film's levels against the substrate's, from where a common vacuum level puts them.", "standard_errors": "Rough allowances for tied endings, a field in a slab, charge in r²SCAN's bands or a semimetal's gap on the k-mesh. They aren't statistical, and leave out the method's own error."}, "search": ["the learned potential PET-MAD, with D3's dispersion, relaxed 64 placings of 2 pairs of endings, and has a work of separation of 1.83 J/m² for this one", "Ba₃GeO ends, before relaxing and in one cell of its face, in O, Ba₂ at 0.4 Å, Ba₂Ge₂ at 2.7 Å (the cut goes through a plane of O₂, and leaves it partly filled, with O)", "Pd₄S ends, before relaxing and in one cell of its face, in S, Pd at 0.8 Å, Pd₂ at 1.3 Å, Pd at 1.8 Å"], "other_endings": ["in the same DFT with Pd₄S ending in Pd, Pd₂ at 0.5 Å, Pd at 1.1 Å, S at 1.8 Å, which ranks 0.11 J/m² behind: electron barrier 0.75 eV, hole barrier −0.17 eV, dipole +2.83 eV and work of separation 1.85 J/m², with a bare work function of 4.96 eV for Pd₄S and Pd–O nearest across (its joined cell's furthest atom, of S, moved 1.87 Å; less sure, for charge in r²SCAN's own bands, a negative barrier and a rearranged joined cell)"], "bonding": "shortest distance across 3.02 Å (S–Ba, the film's atom first); contacts within 1.17 times their covalent radii and 0.7 Å of both atoms' shortest: S–Ba 10.5 per nm² at 3.02–3.52 Å, Pd–Ba 17.6 per nm² at 3.07–3.60 Å", "structure": {"cell_A": [[7.507, 0.0, 0.0], [0.0, 7.586, 0.0], [0.0, 0.0, 53.76]], "symbols": "O Ba Ba Ba Ba Ge Ge Ba Ba O O Ba Ba Ba Ba Ge Ge Ba Ba O O Ba Ba Ba Ba Ge Ge Ba Ba O O Ba Ba Ba Ba Ge Ge Ba Ba O O Ba Ba Ba Ba Ge Ge Ba Ba O Pd Pd Pd Pd S Pd Pd Pd Pd S Pd Pd Pd Pd S Pd Pd Pd Pd S Pd Pd Pd Pd S Pd Pd Pd Pd S Pd Pd Pd Pd S Pd Pd Pd Pd S Pd Pd Pd Pd S Pd Pd Pd Pd S", "substrate_atoms": 50, "positions_from_the_learned_potential_A": [[4.15, 3.68, 7.23], [5.69, 5.38, 7.4], [5.2, 1.67, 7.3], [0.66, 0.15, 9.55], [2.91, 3.92, 9.37], [7.21, 3.42, 9.53], [3.86, 7.31, 9.63], [5.33, 1.65, 11.79], [5.84, 5.4, 11.76], [0.06, 7.57, 12.12], [3.68, 3.78, 12.21], [2.14, 5.96, 12.61], [1.61, 2.16, 12.61], [6.97, 7.48, 14.88], [4.3, 3.69, 14.88], [0.07, 4.03, 14.88], [3.68, 0.24, 14.88], [1.61, 2.16, 17.15], [2.14, 5.96, 17.15], [3.75, 3.79, 17.55], [0.0, 0.0, 17.55], [5.9, 5.42, 17.96], [5.36, 1.63, 17.96], [0.54, 0.11, 20.23], [3.21, 3.9, 20.23], [7.44, 3.56, 20.23], [3.82, 7.35, 20.23], [5.36, 1.63, 22.5], [5.9, 5.42, 22.5], [0.0, 0.0, 22.9], [3.75, 3.79, 22.9], [2.14, 5.96, 23.31], [1.61, 2.16, 23.31], [6.97, 7.48, 25.58], [4.3, 3.69, 25.58], [0.07, 4.03, 25.58], [3.68, 0.24, 25.58], [1.61, 2.16, 27.85], [2.14, 5.96, 27.85], [4.02, 3.72, 28.12], [7.32, 0.26, 28.19], [5.94, 5.46, 28.65], [5.17, 1.57, 28.98], [0.3, 0.49, 31.43], [3.88, 3.85, 31.81], [1.15, 5.05, 30.69], [3.22, 6.87, 30.6], [4.42, 0.42, 33.39], [7.4, 3.77, 33.31], [5.77, 2.12, 31.56], [2.09, 2.61, 46.53], [7.29, 3.88, 46.1], [0.98, 6.28, 45.68], [3.27, 4.98, 45.95], [1.6, 0.84, 45.27], [1.63, 3.74, 44.15], [6.92, 5.38, 43.62], [2.72, 6.28, 43.34], [4.36, 4.2, 43.26], [1.21, 4.86, 42.23], [1.42, 2.57, 41.58], [6.71, 4.12, 41.12], [0.43, 6.67, 40.93], [2.64, 5.12, 40.46], [1.19, 1.12, 39.69], [0.91, 3.41, 38.93], [6.88, 5.68, 38.57], [1.91, 6.83, 38.38], [3.49, 4.64, 37.86], [1.16, 4.94, 37.06], [1.48, 2.79, 36.18], [6.62, 4.24, 36.16], [0.45, 6.69, 35.62], [2.69, 5.25, 35.29], [1.19, 1.06, 34.41], [5.85, 6.4, 46.53], [3.54, 0.09, 46.1], [4.73, 2.49, 45.68], [7.02, 1.19, 45.95], [5.35, 4.63, 45.27], [5.38, 7.54, 44.15], [3.17, 1.59, 43.62], [6.47, 2.49, 43.34], [0.6, 0.4, 43.26], [4.97, 1.07, 42.23], [5.17, 6.36, 41.58], [2.96, 0.33, 41.12], [4.18, 2.88, 40.93], [6.39, 1.33, 40.46], [4.94, 4.92, 39.69], [4.66, 7.21, 38.96], [3.11, 1.87, 38.53], [5.65, 3.04, 38.42], [7.25, 0.85, 37.88], [4.9, 1.17, 37.07], [5.2, 6.55, 36.28], [2.87, 0.45, 36.04], [4.27, 2.94, 35.65], [6.55, 1.43, 35.34], [4.82, 4.99, 34.48]], "relaxed_positions_A": [[4.15, 3.68, 7.23], [5.69, 5.38, 7.4], [5.2, 1.67, 7.3], [0.66, 0.15, 9.55], [2.91, 3.92, 9.37], [7.21, 3.42, 9.53], [3.86, 7.31, 9.63], [5.33, 1.65, 11.79], [5.84, 5.4, 11.76], [0.06, 7.57, 12.12], [3.68, 3.78, 12.21], [2.14, 5.96, 12.61], [1.61, 2.16, 12.61], [6.97, 7.48, 14.88], [4.3, 3.69, 14.88], [0.07, 4.03, 14.88], [3.68, 0.24, 14.88], [1.61, 2.16, 17.15], [2.14, 5.96, 17.15], [3.75, 3.79, 17.55], [0.0, 0.0, 17.55], [5.9, 5.42, 17.96], [5.36, 1.63, 17.96], [0.54, 0.11, 20.23], [3.21, 3.9, 20.23], [7.44, 3.56, 20.23], [3.82, 7.35, 20.23], [5.36, 1.63, 22.5], [5.9, 5.42, 22.5], [0.0, 0.0, 22.9], [3.75, 3.79, 22.9], [2.14, 5.96, 23.31], [1.61, 2.16, 23.31], [6.97, 7.48, 25.58], [4.3, 3.69, 25.58], [0.07, 4.03, 25.58], [3.68, 0.24, 25.58], [1.61, 2.16, 27.85], [2.14, 5.96, 27.85], [3.97, 3.75, 28.04], [7.31, 0.25, 28.31], [5.86, 5.49, 28.72], [5.19, 1.71, 29.06], [0.28, 0.35, 31.43], [3.6, 3.45, 32.36], [1.24, 4.87, 30.65], [3.2, 6.43, 30.83], [4.51, 0.22, 33.41], [7.25, 3.68, 33.18], [5.67, 2.02, 31.62], [2.15, 2.66, 46.52], [7.35, 3.93, 46.09], [1.04, 6.33, 45.67], [3.33, 5.03, 45.94], [1.66, 0.89, 45.26], [1.68, 3.8, 44.14], [6.98, 5.43, 43.61], [2.78, 6.33, 43.33], [4.42, 4.25, 43.25], [1.27, 4.91, 42.22], [1.47, 2.62, 41.57], [6.77, 4.17, 41.11], [0.49, 6.73, 40.92], [2.7, 5.17, 40.45], [1.24, 1.15, 39.7], [0.94, 3.47, 38.92], [6.92, 5.74, 38.55], [1.96, 6.88, 38.36], [3.51, 4.67, 37.85], [1.21, 4.97, 37.09], [1.48, 2.85, 36.1], [6.66, 4.31, 36.12], [0.46, 6.73, 35.62], [2.73, 5.3, 35.28], [1.24, 1.11, 34.36], [5.91, 6.45, 46.52], [3.6, 0.14, 46.09], [4.79, 2.54, 45.67], [7.08, 1.24, 45.94], [5.41, 4.68, 45.26], [5.44, 7.59, 44.14], [3.23, 1.64, 43.61], [6.53, 2.54, 43.33], [0.66, 0.46, 43.25], [5.03, 1.12, 42.22], [5.23, 6.41, 41.57], [3.02, 0.38, 41.11], [4.24, 2.93, 40.92], [6.45, 1.38, 40.45], [4.98, 4.95, 39.69], [4.69, 7.27, 38.98], [3.15, 1.92, 38.5], [5.7, 3.09, 38.41], [7.29, 0.9, 37.87], [4.97, 1.19, 37.13], [5.21, 6.6, 36.33], [2.88, 0.51, 36.0], [4.27, 2.94, 35.71], [6.59, 1.49, 35.33], [4.91, 4.97, 34.62]], "largest_force_eV_per_A": 0.059}, "notes_on_the_results": {"warnings": ["Ba₃GeO's bare levels, and so the dipole, are those of its partly filled plane, and may be far from a real surface's. So may the line-up, where the crystals hardly bond.", "The Fermi level has reached r²SCAN's own valence band, whose carriers hold it back, so the barriers are less sure. The edges are read just behind the relaxed atoms.", "A negative barrier's size isn't reliable, since the edges were corrected after the charge had settled, and the k-mesh misses the band's extremum. It means that there is little or no barrier, and that the other is about the gap.", "The joined cell has rearranged, moving an atom of O in Ba₃GeO by 3.3 Å, and another search could end elsewhere.", "The crystals have begun to react or mix, and the values include that. These atoms have lost at least half of their shortest bonds to their own crystal, and are bonded to the other: 1 Ba of Ba₃GeO (from O to S).", "In the joined cell, through much of the slab of Pd₄S, some distances between neighbours have changed by about 0.7 Å beyond any strain, so it may no longer have the structure that is named."]}, "run_times": ["structure search with the learned potential PET-MAD and D3 (100 atoms): 422 s on 16 vCPUs (AMD EPYC).", "r²SCAN+rVV10 potentials and edges of a bulk crystal in our DFT code (20 atoms): 20 s on 16 vCPUs (Intel Xeon).", "HSE06 band edges of a bulk crystal in our DFT code (20 atoms): 7 s on 60 vCPUs (AMD EPYC).", "r²SCAN+rVV10 relaxation of a slab in our DFT code, 5 runs (50 to 100 atoms): 34 to 455 s each on 16 vCPUs (AMD EPYC).", "r²SCAN+rVV10 single point of a slab in our DFT code, 4 runs (50 to 100 atoms): 41 to 350 s each on 16 vCPUs (AMD EPYC).", "r²SCAN+rVV10 single point of a slab in our DFT code (50 atoms): 391 s on 16 vCPUs (AMD EPYC)."]}